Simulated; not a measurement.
{"title": "Diffusion of I through CoSi₂, as an interstitial", "series": ["I in silicides, between the sites", "Light impurities in CoSi₂, between the sites"], "method": "Plane-wave PAW DFT in VASP 6.6.1, in a neutral periodic cell of the ideal crystal, of fixed size, with no spin–orbit coupling. The supercells have no spin, though PBEsol tested the guest's main structures for a moment. The learned potentials PET-OMat-S 1.0 and PET-MAD-S 1.6 proposed structures and shaped the optimiser's steps, and give none of the values. r²SCAN relaxed them with quicker settings: a coarse 2×2×2 k-mesh, a smearing of 0.2 eV, a cutoff of 400 eV, and softer PAW datasets, some with fewer semicore shells. Those also gave the guest's force constants, by central differences with the host held still. Its final energies are single points at 500 eV, with the recommended or harder datasets, on a 4×4×4 mesh in the coarse mesh's density (Harris's energy), extrapolated from a smearing of 0.1 eV to none. For those each structure was given any symmetry that it had within 0.1 Å, and stretched to those datasets' lattice, which was relaxed at 800 eV. r²SCAN+rVV10, PBEsol and RPBE gave single points at those structures on the coarse mesh, stretched to each one's own lattice (for r²SCAN+rVV10 only to first order, by the pressure), and take r²SCAN's correction for the mesh and its force constants. Each relaxed its own gases and elements.", "search": "Between them the potentials found 107 forms and tried 279 paths. r²SCAN's runs on those that could matter numbered 87 for single points, 4 for relaxations and 6 for searches for saddles. Each new saddle that converged was followed down to its ends. Twenty random cases were searched again, harder and from another seed but with the same potentials. They gave no path that was over 0.02 eV (1%) lower. The guest may push out a host atom that stays near, but the crystal has no other defect. In a real film, grain boundaries are often much faster than the lattice.", "definitions": "A migration barrier is the highest saddle of the lowest path found on which the guest can travel without end in those directions, over its lowest form. Directions are on the conventional cell's three axes. The diffusivity is a lone interstitial's, from harmonic transition-state theory for each hop found, summed over the crystal's network of them. It counts only the guest's own vibrations, and leaves out the host's, tunnelling, recrossing, expansion, melting and changes of phase. The theory fails where a barrier is under a few kT, and an error of 0.1 eV is 0.75 decades at 400 °C. The activation energy and D₀ are those of the tangent to ln D against 1/kT. The permeability is the interstitials' steady flux times a film's thickness, with 1 bar of each named gas on one side and no guest on the other. It assumes a dilute solution, surfaces in equilibrium with the gases, and that no compound of the guest forms, so under a reactive gas it's only a coefficient, to be scaled down to the guest's real activity. A relaxation volume is the defect's swelling of the crystal at a fixed shape: the rise in the cell's pressure times its volume, over the bulk modulus for an even scaling of the perfect crystal. A free crystal's can differ much where the crystal is anisotropic or its atoms shift under pressure, and a small one even in sign. The strain energy is roughly what the even swelling would release, and hasn't been taken off.", "known_errors": "We found no sound measurement for this sort of guest and host, so these values are unchecked. In tests, a still finer mesh moved barriers by up to 0.04 eV (3%) in eight cases, harder datasets at 600 eV by up to 0.01 eV (1%) in six, and a self-consistent density by as much in five. The fine mesh's own correction can be 0.2 eV (about 10%), so the path that the coarse one chose may not be quite the lowest. The cell's size wasn't tested. Relaxation volumes come from the coarse mesh, and were up to 12% off for five interstitials, and probably about 20% for copper's vacancy, though one doubtful test gave 50%. A hop that seemed to lie well under the highest had only one single point, which can miss its top.", "doubts": ["Some of these results are doubtful; see the notes after them."], "host": {"name": "CoSi₂", "structure": "fluorite", "space_group": "Fm-3m (225)", "r²SCAN lattice constants, Å": [5.314, 5.314, 5.314], "r²SCAN bulk modulus, under a uniform stretch with no relaxation, GPa": 198, "supercell": "192 sites, about 15 Å or more from their images", "formation energy, eV per atom": {"r²SCAN": -0.42, "r²SCAN+rVV10": -0.43, "PBEsol": -0.58, "RPBE": -0.42}, "r²SCAN mean Bader charges, e": {"Co": -1.23, "Si": 0.62}}, "traps": "In r²SCAN, the Co vacancy binds this guest by 2.20 eV. In r²SCAN, the Si vacancy binds this guest by 4.22 eV. With vacancies in equilibrium, r²SCAN has at most about 10^-13 of the guests as interstitials at 400 °C. So a measured diffusivity would be that much lower, unless the guest moves faster with vacancies, which wasn't calculated. Such traps lower the effective diffusivity, but not the steady permeation by interstitials.", "values": {"migration barrier in all three dimensions, eV": {"static": {"r²SCAN": 2.71, "r²SCAN+rVV10": 2.73, "PBEsol": 2.56, "RPBE": 2.46}, "with zero-point energies": {"r²SCAN": 2.7, "r²SCAN+rVV10": 2.73, "PBEsol": 2.56, "RPBE": 2.46}}, "agreement": "r²SCAN, r²SCAN+rVV10, PBEsol and RPBE put the lowest static barrier from 2.46 to 2.73 eV, a spread of 10% of r²SCAN's value.", "diffusivity": {"log₁₀ D, with D in m²/s": {"100 °C": {"r²SCAN": -43.5, "r²SCAN+rVV10": -44.2, "PBEsol": -41.4, "RPBE": -39.6}, "400 °C": {"r²SCAN": -27.3, "r²SCAN+rVV10": -27.7, "PBEsol": -26.2, "RPBE": -24.9}, "800 °C": {"r²SCAN": -19.8, "r²SCAN+rVV10": -20.0, "PBEsol": -19.2, "RPBE": -18.2}}, "activation energy at 400 °C, eV": {"r²SCAN": 2.69, "r²SCAN+rVV10": 2.74, "PBEsol": 2.51, "RPBE": 2.42}, "log₁₀ D₀ at 400 °C, with D₀ in m²/s": {"r²SCAN": -7.2, "r²SCAN+rVV10": -7.2, "PBEsol": -7.4, "RPBE": -6.8}}, "log₁₀ of the permeability, in atoms m⁻¹ s⁻¹": {"under I₂": {"100 °C": {"r²SCAN": -97.8, "r²SCAN+rVV10": -94.7, "PBEsol": -85.3, "RPBE": -90.9}, "400 °C": {"r²SCAN": -46.2, "r²SCAN+rVV10": -44.5, "PBEsol": -39.4, "RPBE": -42.4}, "800 °C": {"r²SCAN": -22.3, "r²SCAN+rVV10": -21.2, "PBEsol": -18.1, "RPBE": -19.9}}, "under HI and H₂": {"100 °C": {"r²SCAN": -99.5, "r²SCAN+rVV10": -96.2, "PBEsol": -87.1, "RPBE": -92.1}, "400 °C": {"r²SCAN": -47.4, "r²SCAN+rVV10": -45.6, "PBEsol": -40.6, "RPBE": -43.3}, "800 °C": {"r²SCAN": -23.2, "r²SCAN+rVV10": -22.0, "PBEsol": -19.0, "RPBE": -20.6}}}}, "the lowest form, in r²SCAN": {"form": "The guest is on a site of Co, 0.27 Å from its centre. An atom of Co (2.4 Å from the guest) lies off the sites, or shares one.", "guest's nearest atoms' distances, Å": {"Co": [2.35], "Si": [2.63, 2.63, 2.63, 2.63, 2.9, 2.9, 2.9, 2.9]}, "guest's Bader charge, e": -0.53, "guest's Bader volume, Å³": 23.5, "quanta of the guest's vibrations, meV": [18, 18, 25], "relaxation volume, Å³": 29.0, "strain energy of the fixed cell, eV": 0.22, "atoms around the guest (x y z from it, Å)": "Co 2.35 0.00 0.00; Si -1.35 1.60 -1.60; Si -1.35 -1.60 1.60; Si -1.35 1.60 1.60; Si -1.35 -1.60 -1.60; Si 1.82 1.60 1.60; Si 1.82 -1.60 -1.60; Si 1.82 1.60 -1.60; Si 1.82 -1.60 1.60"}, "the highest saddle for travel in all three dimensions, in r²SCAN": {"on a hop in which": "an atom of Co moves 2.67 Å and an atom of Si moves 2.66 Å", "form": "The guest is on a site of Si, 0.09 Å from its centre. Sites with no atom of their own within 0.7 Å: Co (2.2 Å from the guest), Si (3.7 Å from the guest). An atom of Co (2.4 Å from the guest) lies off the sites, or shares one. An atom of Si (3.3 Å from the guest) lies off the sites, or shares one. An atom of Si (4.4 Å from the guest) lies off the sites, or shares one.", "guest's nearest atoms' distances, Å": {"Co": [2.38, 2.38, 2.39, 2.42], "Si": [2.81, 2.84, 2.84, 2.88, 2.88, 3.06]}, "guest's Bader charge, e": -0.04, "guest's Bader volume, Å³": 20.6, "quanta of the guest's vibrations, meV": [22, 24, 24], "relaxation volume, Å³": 33.2, "strain energy of the fixed cell, eV": 0.28, "atoms around the guest (x y z from it, Å)": "Co -1.29 1.46 1.36; Co 1.46 -1.29 1.36; Co 1.37 1.37 -1.41; Co -1.67 -1.67 -0.51; Si 0.08 0.08 2.81; Si 0.23 -2.83 0.07; Si -2.83 0.23 0.07; Si 2.88 0.05 -0.01; Si 0.05 2.88 -0.01; Si 0.26 0.26 -3.03; Si -1.44 -1.44 -2.66"}, "path": {"about": "These hops can be repeated without end, with any steps between forms that differ by under 0.35 Å, which are taken to have no barrier and aren't listed. Energies here are r²SCAN's with the quicker settings, which can be 0.1 eV or more off, over form A, which is the lowest. A form with no energy wasn't fully relaxed in DFT, and its shape may be a learned potential's. A is in none of these hops, so the barrier includes their forms' height over it, and reaching them from A may cost more.", "forms": {"A": {"energy, eV": 0.0, "form": "The guest is on a site of Co, 0.27 Å from its centre. An atom of Co (2.4 Å from the guest) lies off the sites, or shares one.", "guest's nearest atoms' distances, Å": {"Co": [2.35], "Si": [2.63, 2.63, 2.63, 2.63, 2.9, 2.9, 2.9, 2.9]}}, "B": {"energy, eV": 0.04, "form": "The guest is on a site of Si, 0.08 Å from its centre. An atom of Si (2.6 Å from the guest) stands on a site of Co. An atom of Co (3.9 Å from the guest) lies off the sites, or shares one.", "guest's nearest atoms' distances, Å": {"Co": [2.35, 2.35, 2.35], "Si": [2.57, 2.79, 2.79, 2.83, 2.95, 2.95, 2.97]}}, "C": {"energy, eV": null, "form": "The guest is on a site of Si, 0.07 Å from its centre. An atom of Si (4.4 Å from the guest) lies off the sites, or shares one.", "guest's nearest atoms' distances, Å": {"Co": [2.37, 2.37, 2.39, 2.46], "Si": [2.79, 2.8, 2.81, 2.83, 2.84, 2.85]}}, "D": {"energy, eV": null, "form": "The guest is on a site of Si, 0.3 Å from its centre. An atom of Si (2.7 Å from the guest) stands on a site of Co. An atom of Co (2.6 Å from the guest) lies off the sites, or shares one.", "guest's nearest atoms' distances, Å": {"Co": [2.32, 2.38, 2.38, 2.62], "Si": [2.71, 2.71, 2.74, 2.89, 2.89]}}, "E": {"energy, eV": null, "form": "The guest is on a site of Si, 0.28 Å from its centre. An atom of Si (2.6 Å from the guest) stands on a site of Co. An atom of Co (2.7 Å from the guest) lies off the sites, or shares one.", "guest's nearest atoms' distances, Å": {"Co": [2.31, 2.38, 2.38, 2.66], "Si": [2.63, 2.69, 2.69, 2.83, 2.91]}}, "F": {"energy, eV": null, "form": "The guest lies 0.89 Å from the nearest site, which is one of Si. Sites with no atom of their own within 0.7 Å: Si (0.9 Å from the guest), Co (1.4 Å from the guest). An atom of Si (3.0 Å from the guest) stands on a site of Co. An atom of Co (3.1 Å from the guest) lies off the sites, or shares one. An atom of Co (3.5 Å from the guest) lies off the sites, or shares one.", "guest's nearest atoms' distances, Å": {"Si": [2.57, 2.63, 2.64, 2.96, 3.09, 3.19, 3.19, 3.27], "Co": [2.57, 2.61, 3.14]}}, "G": {"energy, eV": null, "form": "The guest is on a site of Co, 0.41 Å from its centre. Site with no atom of its own within 0.7 Å: Co (3.9 Å from the guest). An atom of Co (2.9 Å from the guest) lies off the sites, or shares one. An atom of Co (4.9 Å from the guest) lies off the sites, or shares one.", "guest's nearest atoms' distances, Å": {"Si": [2.53, 2.58, 2.67, 2.68, 2.7, 2.78, 2.84, 2.89], "Co": [2.85]}}, "H": {"energy, eV": null, "form": "The guest is on a site of Si, 0.6 Å from its centre. Site with no atom of its own within 0.7 Å: Co (1.7 Å from the guest). An atom of Si (2.8 Å from the guest) stands on a site of Co. An atom of Co (3.7 Å from the guest) lies off the sites, or shares one. An atom of Co (4.0 Å from the guest) lies off the sites, or shares one.", "guest's nearest atoms' distances, Å": {"Co": [2.48, 2.5], "Si": [2.63, 2.65, 2.66, 2.8, 3.03, 3.2, 3.21]}}}, "hops": [{"from": "B", "to": "C", "in which": "an atom of Si moves 2.47 Å and an atom of Co moves 2.04 Å", "top, eV": 2.43}, {"from": "C", "to": "C", "top, eV": null, "note": "No saddle was shown to join these forms. The path is a learned potential's or a straight one, which DFT checked only by single points."}, {"from": "C", "to": "D", "in which": "an atom of Co moves 2.67 Å and an atom of Si moves 2.66 Å", "top, eV": 2.69}, {"from": "E", "to": "F", "top, eV": null, "note": "No saddle was shown to join these forms. The path is a learned potential's or a straight one, which DFT checked only by single points."}, {"from": "F", "to": "G", "in which": "an atom of Si moves 2.09 Å and the guest moves 1.76 Å", "top, eV": 2.31}, {"from": "G", "to": "H", "in which": "an atom of Si moves 1.76 Å and the guest moves 1.66 Å", "top, eV": 2.33}, {"from": "H", "to": "B", "top, eV": null, "note": "No saddle was shown to join these forms. The path is a learned potential's or a straight one, which DFT checked only by single points."}]}, "notes_on_the_results": {"doubts": ["In the lowest interstitial at least one of the host's atoms has left its own site, which may take a high barrier. The values assume that such an atom stays near, though it may go off altogether and leave the guest with a vacancy.", "The fixed cell holds 0.28 eV of strain with the highest saddle, and in a larger one its energy would probably be lower by half of that or more.", "At a limiting saddle it's mostly the host's atoms that move, so its prefactor assumes a quantum of 20 meV for them."]}, "run_times": ["a perfect crystal, relaxed in r²SCAN in VASP, 4 runs (2 to 3 atoms): 62 to 189 s each on 32 vCPUs (AMD EPYC, Intel Xeon).", "a perfect crystal, relaxed in PBEsol in VASP, 3 runs (2 to 3 atoms): 34 to 140 s each on 32 vCPUs (AMD EPYC).", "a perfect crystal, relaxed in RPBE in VASP, 3 runs (2 to 3 atoms): 33 to 172 s each on 32 vCPUs (AMD EPYC, Intel Xeon).", "a perfect crystal, relaxed in r²SCAN+rVV10 in VASP, 3 runs (2 to 3 atoms): 77 to 237 s each on 32 vCPUs (AMD EPYC, Intel Xeon).", "a reference gas, relaxed in r²SCAN in VASP, with its vibrations, 3 runs (2 atoms): 191 to 381 s each on 16 vCPUs (AMD EPYC, Intel Xeon).", "a reference gas, relaxed in PBEsol in VASP, with its vibrations, 3 runs (2 atoms): 65 to 195 s each on 16 vCPUs (AMD EPYC).", "a reference gas, relaxed in RPBE in VASP, with its vibrations, 3 runs (2 atoms): 65 to 102 s each on 16 vCPUs (AMD EPYC).", "a reference gas, relaxed in r²SCAN+rVV10 in VASP, with its vibrations, 3 runs (2 atoms): 435 to 550 s each on 16 vCPUs (AMD EPYC, Intel Xeon).", "single points in r²SCAN and r²SCAN+rVV10 in VASP, with Bader charges by critic2, and r²SCAN's levels on the fine mesh, 7 runs (192 to 193 atoms): 6,969 to 16,202 s each on 32 vCPUs (AMD EPYC, Intel Xeon).", "a PBEsol single point in VASP, on the coarse mesh, 7 runs (192 to 193 atoms): 1,250 to 2,810 s each on 16 vCPUs (AMD EPYC, Intel Xeon).", "a RPBE single point in VASP, on the coarse mesh, 7 runs (192 to 193 atoms): 2,074 to 3,542 s each on 16 vCPUs (AMD EPYC, Intel Xeon).", "a search for forms and paths with the learned potential PET-OMat-S 1.0, which only proposes structures (193 atoms): 4,424 s on 8 vCPUs (AMD EPYC).", "a search with a learned potential, with no result as it ran out of memory: 47 s on 8 vCPUs (AMD EPYC).", "a search for forms and paths with the learned potential PET-MAD-S 1.6, which only proposes structures (193 atoms): 5,520 s on 32 vCPUs (AMD EPYC).", "the choice of the next runs, with any further paths from the learned potential PET-OMat-S 1.0, 11 runs: 4 to 250 s each on 4 vCPUs (AMD EPYC, Intel Xeon).", "a r²SCAN single point in VASP, to screen a proposed structure, 87 runs (193 atoms): 1,293 to 7,142 s each on 16 vCPUs (AMD EPYC, Intel Xeon).", "a r²SCAN relaxation in VASP, with the guest's force constants, 4 runs (193 atoms): 3,581 to 13,343 s each on 32 vCPUs (AMD EPYC, Intel Xeon).", "a r²SCAN search for a saddle in VASP, with the guest's force constants and a descent to its ends, 6 runs (193 atoms): 21,069 to 34,682 s each on 32 vCPUs (AMD EPYC, Intel Xeon).", "PBEsol single points in VASP, with and without spin, 2 runs (193 atoms): 4,679 to 6,254 s each on 16 vCPUs (Intel Xeon)."]}